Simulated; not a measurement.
{"formula": "Li2Mg3Ir2Al", "space_group": "P-4m2", "property": "plasma frequency and Fermi velocity", "method": {"name": "r²SCAN", "program": "The DFT code and BoltzTraP2 26.3.1", "known_error": "In our tests on 28 metals, its plasma frequencies missed the measured ones by 13% in the median and were mostly too high, most of all in the magnets Fe and FeSn, at 1.7 and 2.6 times the measured."}, "notes": ["BoltzTraP2 interpolated the bands from 396 irreducible k-points. The sums over the Fermi surface are at 300 K, without spin–orbit coupling. The plasma frequency is Drude's, unscreened. All electrons are taken to have one mean free path λ, which isn't calculated. Correlations that make electrons heavier are left out."], "values": {"plasma_frequency_eV": 5.66, "rms_fermi_velocity_1e5_m_per_s": 8.03, "resistivity_times_mean_free_path_1e-16_ohm_m2": 12.7, "lowest_plasma_frequency_eV": 5.2, "highest_plasma_frequency_eV": 5.87, "resistivity_times_mean_free_path_along_best_axis_1e-16_ohm_m2": 11.8, "resistivity_times_mean_free_path_along_worst_axis_1e-16_ohm_m2": 15.2}, "structure": {"cell": {"a": 4.396, "c": 6.242}, "sites": [["Li", "2g", 0, 0.5, 0.2581], ["Mg", "1a", 0, 0, 0], ["Mg", "1b", 0.5, 0.5, 0], ["Mg", "1c", 0.5, 0.5, 0.5], ["Ir", "2g", 0, 0.5, 0.7321], ["Al", "1d", 0, 0, 0.5]], "relaxed_in": "r²SCAN", "starting_structure": "a guess, made by putting other elements into another crystal's structure, and relaxing or resizing it with learned potentials"}, "ground_state": {"method": "r²SCAN", "program": "dft", "energy_above_hull_meV_per_atom": 2, "magnetic_order": "none"}, "notes_on_the_results": {"notes": ["The plasma frequency is 5.87 eV in the ab plane and 5.20 along c, with a root mean square of 5.66. On their own k-mesh, these sums have 0.29 states per eV and atom at the Fermi level.", "The resistivity times λ is 11.8 × 10⁻¹⁶ Ω m² in the ab plane and 15.2 along c, with a harmonic mean of 12.7."]}, "run_times": {"this_property": ["r²SCAN single point with band energies, 2 runs (8 atoms, 392 k-points): 25 s (bands at 75 k-points) and 25 s (bands at 168 k-points) on 4 vCPUs (Intel Xeon).", "r²SCAN single point with band energies, 3 runs (8 atoms, 392 k-points): from 6 s (bands at 320 k-points) to 15 s (bands at 396 k-points) on 16 vCPUs, summing to 32 s.", "BoltzTraP2, band interpolation and Boltzmann transport, 3 runs (8 atoms, 6 bands): from 9 s (168 irreducible k-points) to 12 s (396 irreducible k-points) on 4 vCPUs (Intel Xeon), summing to 31 s.", "Together these used 14 vCPU-minutes."]}}